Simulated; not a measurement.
{"series": "Adsorption of ZrCp(NMe2)3 on α-Al₂O₃(0001)", "what_changes": "how the surface is ended", "about": "These values are gathered from the members' own records, and the series may have further members that aren't given here. A pair of members is compared in the methods that have both. The methods disagree on it if two put it in opposite orders, each by more than any stated margin, and it's otherwise too close to tell if one is within that margin. Signs are counted likewise. A percentage is null where the mean size is within the margin. Agreement between methods doesn't show that they're right.", "quantities": [{"quantity": "adsorption energy, in eV", "methods_and_checks": ["Plane-wave PAW DFT, with one adsorbate in a periodic slab's cell. A learned potential proposed the poses, r²SCAN+rVV10 relaxed the best, and the other functionals took its lowest structure, which they relaxed again on metals and left as it was elsewhere, so another form may be lower in them. Each value is for the lowest structure found in which the adsorbate stays whole, counted from the clean slab and the free adsorbate, and is negative for binding. A member that reacted in every start, or in effect in its lowest structure, is missing. Reactions weren't searched for and no barrier was calculated, so a member with no remark on a lower product may be only metastable too. Members can also differ in their cell, as each one's coverage shows, and unlike surfaces in their slab's thickness and in how fully they're ended."], "members": [{"member": "bare α-Al₂O₃(0001)", "note": "0.7 per nm²; Zr bonded to the surface's O at 2.33 Å, with 4 Zr–C bonds much stretched; the search also met a lower product of a reaction, at -5.58 eV in r²SCAN+rVV10; its class is unchecked against measurements; its own record has a doubt", "r²SCAN+rVV10": -5.05, "rev-vdW-DF2": -4.5, "RPBE-D3": -4.59, "HSE06-D3": -5.4, "ωB97M-V": -5.21}, {"member": "fluorinated α-Al₂O₃(0001), with 15.3 bridging F per nm²", "note": "0.7 per nm²; no bond to the surface; its class is unchecked against measurements", "r²SCAN+rVV10": -0.6, "rev-vdW-DF2": -0.5, "RPBE-D3": -0.64, "HSE06-D3": -0.76, "ωB97M-V": -0.68}, {"member": "hydroxylated α-Al₂O₃(0001), with 15.3 bridging OH per nm²", "note": "0.7 per nm²; hydrogen-bonded; its class is unchecked against measurements", "r²SCAN+rVV10": -1.13, "rev-vdW-DF2": -0.96, "RPBE-D3": -1.18, "HSE06-D3": -1.27, "ωB97M-V": -1.22}], "agreement": {"margin": 0.05, "all methods": {"on_each_member's_sign": {"agree": 3, "disagree": 0}, "on_each_pair's_order": {"agree": 3, "disagree": 0}}, "rev-vdW-DF2 against r²SCAN+rVV10": {"on_each_member's_sign": {"agree": 3, "disagree": 0}, "on_each_pair's_order": {"agree": 3, "disagree": 0}, "mean_difference": 0.273, "mean_absolute_difference_as_percent_of_the_mean_size": 12.1, "mean_absolute_difference_in_changes_between_members_as_percent_of_their_mean_size": 10.1}, "RPBE-D3 against r²SCAN+rVV10": {"on_each_member's_sign": {"agree": 3, "disagree": 0}, "on_each_pair's_order": {"agree": 3, "disagree": 0}, "mean_difference": 0.123, "mean_absolute_difference_as_percent_of_the_mean_size": 8.1, "mean_absolute_difference_in_changes_between_members_as_percent_of_their_mean_size": 11.5}, "HSE06-D3 against r²SCAN+rVV10": {"on_each_member's_sign": {"agree": 3, "disagree": 0}, "on_each_pair's_order": {"agree": 3, "disagree": 0}, "mean_difference": -0.217, "mean_absolute_difference_as_percent_of_the_mean_size": 9.6, "mean_absolute_difference_in_changes_between_members_as_percent_of_their_mean_size": 4.7}, "ωB97M-V against r²SCAN+rVV10": {"on_each_member's_sign": {"agree": 3, "disagree": 0}, "on_each_pair's_order": {"agree": 3, "disagree": 0}, "mean_difference": -0.11, "mean_absolute_difference_as_percent_of_the_mean_size": 4.9, "mean_absolute_difference_in_changes_between_members_as_percent_of_their_mean_size": 1.8}}}]}